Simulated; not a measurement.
{"material": "P2₁/c ZrO₂(11-1) on P2₁2₁2₁ Tl₂S₅(001)", "family": "junctions of semiconductors and insulators", "design": {"substrate": "Tl2S5", "film": "ZrO2", "fit": 1}, "method": "Our DFT code. r²SCAN+rVV10 with PAW at 480 eV and a dipole correction, on two stoichiometric slabs that meet at one interface, in vacuum. A metal's slab is about 12 Å thick, and another's about 18 to 22 Å, or less in the densest crystals. The learned potential PET-MAD, with D3, thins the strained film, relaxes each slab's far face, and searches the placings of a few stored endings. It moves a magnetic metal, and some other magnets, only as a whole, and those thin as a usual metal does. For up to three pairs of endings, DFT then relaxes up to 6 Å on each side of the interface, with the rest of the film rigid, and the same atoms of each slab alone. The values are those of the pair with the highest work of separation less the cost of its two cuts, which is the potential's less what the bare slabs gain in DFT. Band edges are the unstrained bulk crystals' in HSE06, plus spin–orbit shifts from r²SCAN in VASP where an element is as heavy as Cu (in a magnet, only with Se, Br, Te or I). They are lined up by the atoms' potentials in each slab's middle, and followed to the interface along any field there. Where a metal's carriers enter r²SCAN's own bands, they are read just behind the relaxed atoms. The crystals were relaxed once beforehand in VASP's r²SCAN+rVV10, and PET-MAD ranked their faces.", "check_against_measurements": {"summary": "The valence offsets were compared with published measurements on 103 pairs, whatever face was measured, and the conduction offsets on 40, many of them derived from measured gaps. They were 0.91 and 0.93 eV off (root mean square). Half of the valence offsets were within 0.38 eV, but 19 missed by over 1 eV, and the worst by 3.9 eV. Sorted afterwards, those with a face that is said to be made neutral by a partly filled plane, or with a warning of a field, did no better than predicting no change, and those with a gap of over 6 eV were about 1.2 eV off. The work and the dipole are unchecked. About a fifth of the library was added after this comparison: most of its magnets, ordered alloys and semimetals, every crystal of over 24 atoms, and those with Pr, Nd or a noble gas.", "properties": {"valence offset": {"bar": "missed, with a mean error in a change of 0.92 eV, against a bar of 0.35 and 1.76 for predicting no change", "least_change_taken_as_resolved": "0.95 eV"}, "conduction offset": {"bar": "missed, with a mean error in a change of 0.70 eV, against a bar of 0.35 and 1.42 for predicting no change", "least_change_taken_as_resolved": "0.95 eV"}}}, "no_result": "The band edges of bulk Tl₂S₅ couldn't be calculated, so no DFT was run on the interface. The electrons did not reach self-consistency.", "run_times": ["r²SCAN+rVV10 potentials and edges of a bulk crystal in our DFT code, 2 runs (12 to 28 atoms): 6 to 10 s each on 16 vCPUs (AMD EPYC).", "HSE06 band edges of a bulk crystal in our DFT code (28 atoms): 12 s on 60 vCPUs (AMD EPYC).", "HSE06 band edges of a bulk crystal in our DFT code (12 atoms): 7 s on 16 vCPUs (AMD EPYC).", "structure search with the learned potential PET-MAD and D3 (228 atoms): 525 s on 16 vCPUs (AMD EPYC)."]}